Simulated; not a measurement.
{"reaction": "MoO2I2 + SiHCl3 → MoO2(SiCl3)I + HI", "what": "Silylation in the gas: the SiCl3 of SiHCl3 takes the place of I on Mo, and that leaves with its H.", "about": "One reaction of two uncharged molecules in the gas. The first is a precursor for atomic layer or chemical vapour deposition, a fragment of one or the product of its earlier exchanges, and the other a co-reactant, etchant, by-product or radical that it may meet. Such reactions run where doses overlap, and are only analogues of those on a surface. The reaction was listed by rule, so the same pair may react faster in another way, and its molecules may never have been made. Each is taken as a monomer, though some, such as BH3 and many of Al's, dimerise. Formulas show which atoms are joined, and no multiple bonds.", "method": {"program": "PySCF 2.15.1, in Gaussian basis sets with density fitting. Elements beyond Kr have scalar-relativistic core potentials, and lighter ones no relativity.", "search": "The learned potential OrbMol-v2 searched each molecule's shapes, conformers and spins. It sought the path from random guesses with the bonds half made, and by drawing the free molecules together, and followed each saddle down on both sides. Isomers of one complex are taken to interconvert freely.", "structures": "The lowest few forms of each molecule and the lowest path's saddles were relaxed in ωB97X-D3(BJ), in def2-TZVP with def2-SVP on C and H. So were that path's intermediates, and the reactants' complex and the deepest one where the potential binds them by over 34 kJ/mol, in one whole spin. That functional also gave the harmonic vibrations (by finite differences), the dipoles, the Mayer bond orders and the Hirshfeld charges, whose free atoms are spherical, spin-restricted Hartree–Fock ones.", "energies": "Single points on those structures in def2-TZVPD, with no counterpoise correction. ωB97M-V is the main method, and each molecule has the spin that is lowest in it. Open shells are unrestricted, and so is a singlet saddle, pair's complex or molecule with a partly filled d shell, where ωB97X-D3(BJ) finds that lower. Those states were tested for stability only in that functional, from which the others start. The d⁰ molecules of Cr, Ru and Os were tested too, unless a doubt says otherwise, but are taken as open shells only where all four functionals prefer that by 8 kJ/mol or more, since exact exchange favours it. Other singlet molecules are restricted and untested. r²SCAN has no exact exchange, and usually puts barriers too low. Spin–orbit coupling is left out, but for the levels of free O, OH and halogen atoms, which are from separate first-order PBE0 runs in our DFT code.", "CCSD(T)": "On restricted Hartree–Fock orbitals with a frozen core, in def2-TZVPP, plus MP2's change on going to def2-QZVPP. It isn't extrapolated to a complete basis. Transition metals' outer s and p shells, and the d shells of Ga to Br and In to I, are correlated in these valence bases with no counterpoise correction, which overbinds their saddles and complexes (by up to 26 kJ/mol, or 39%, in a few tests in MP2).", "thermal_terms": "Ideal gases at 1 bar, of rigid rotors with unscaled harmonic vibrations, each in one conformer. The entropy of modes under about 100 cm⁻¹ is damped by Grimme's formula. All the methods share these terms.", "rates": "Transition-state theory from the free reactants over each saddle, with Eckart's tunnelling. That is in series with their meeting, as hard spheres 5 Å across, and with the products' parting, by detailed balance with such a meeting (or for a single product, with its falling apart at kT/h). They're forward rates, in the limit of high pressure, with any complex in a steady state. An error of 10 kJ/mol changes one eightfold at 300 °C. The shared entropies' error can be tenfold too, and isn't in the spread."}, "known_errors": ["Against measurements on small molecules, ωB97M-V missed three of our five marks. Its reaction enthalpies are off by 7 kJ/mol on average (8%) in 27 cases with no transition metal, which passed, and by 20 (24%) in 14 with one, which missed. Its 16 rates of abstraction are off threefold on average, which passed. Its 12 other rates are off twentyfold, and their changes between like cases by 106%, which missed. The worst are its only two of transition metals: Ti(NMe2)4 with NH3 is ten million times too slow, for no known reason, and Fe(CO)4 with H2, which changes spin, 20,000 times too fast. Its 20 activation energies are off by 7 kJ/mol (42%), which missed. In that order CCSD(T), which lacks that Ti case, is off by 6%, 16%, elevenfold, eightfold and 21%. Four more cases have no calculated rate. Nearly all the rates are of silanes and germanes, and none is of Mo, W, Ru, Rh or Ir, nor of an exchange between centres, a silylation, an addition to an oxo or a transfer of O.", "In 47 random cases with a rate, most of them small, a separate search from other random starts gave one over ten times higher in 1 (2%), by 300,000 times, and over ten times lower in 2.", "DFT refines only the potential's lowest saddle for a stage, unless that fails. "], "molecules": {"MoO2I2": {"spin": "singlet", "reacting_bonds": ["Mo–I 2.57 Å, order 1.12"], "charges_e": ["Mo +0.75"], "dipole_D": 1.74, "symmetry_number": 2}, "SiHCl3": {"spin": "singlet", "reacting_bonds": ["H–Si 1.47 Å, order 0.94"], "dipole_D": 0.83, "symmetry_number": 3}, "MoO2(SiCl3)I": {"spin": "singlet", "reacting_bonds": ["Mo–Si 2.53 Å, order 0.89"], "charges_e": ["Mo +0.70"], "dipole_D": 1.9, "symmetry_number": 1}, "HI": {"spin": "singlet", "reacting_bonds": ["H–I 1.61 Å, order 0.99"], "dipole_D": 0.51, "symmetry_number": 1}}, "reaction_enthalpy_at_298_K_kJ_mol": {"ωB97M-V": 112.0, "PW6B95-D3(BJ)": 117.6, "PBE0-D3(BJ)": 113.6, "r²SCAN-D4": 125.9, "CCSD(T)": 122.7, "range": "13.9 kJ/mol, 12% of their mean size", "signs": "agree"}, "of_which_zero_point_kJ_mol": -9.3, "reaction_entropy_at_298_K_J_mol_K": -8.9, "ωB97M-V_reaction_free_energy_at_1_bar_kJ_mol": {"100 °C": 116.2, "200 °C": 118.4, "300 °C": 120.6, "400 °C": 122.8}, "paths": [{"whole_spin": "singlet", "tries": 192, "path": "The lowest found. A lower one may exist.", "stages": [{"saddle_between": "the reactants' complex and the products' complex, by descents in DFT", "imaginary_mode_cm-1": "330i", "enthalpy_over_the_free_reactants_at_298_K_kJ_mol": {"ωB97M-V": 166.7, "PW6B95-D3(BJ)": 158.6, "PBE0-D3(BJ)": 149.8, "r²SCAN-D4": 163.2, "CCSD(T)": 164.3, "range": "16.9 kJ/mol, 11% of their mean size", "signs": "agree"}, "of_which_zero_point_kJ_mol": -8.2, "entropy_at_298_K_J_mol_K": -157.8, "parting": ["Mo–I 2.98 Å, order 0.53", "H–Si 2.09 Å, order 0.08"], "forming": ["Mo–Si 2.62 Å, order 0.76", "H–I 1.69 Å, order 0.67"], "other_bonds_between_the_two": ["Mo–H 2.11 Å, order 0.16"], "charge_on_the_first_reactants_atoms_e": 0.01, "structure_Å": "Mo 0.00 0.00 0.00; I -1.89 1.78 -0.49; I -2.39 -1.76 0.26; O 0.71 -0.46 -1.43; O 1.09 0.93 0.86; Cl 0.39 -1.21 3.41; Si 1.11 -1.76 1.59; H -0.75 -1.87 0.63; Cl 3.10 -1.47 1.48; Cl 0.80 -3.77 1.36"}]}], "rates": {"°C": [100, 200, 300, 400], "log10_rate_constant_cm3_per_molecule_and_s": {"ωB97M-V": [-38.1, -33.2, -29.9, -27.6], "PW6B95-D3(BJ)": [-37.0, -32.3, -29.2, -27.0], "PBE0-D3(BJ)": [-35.8, -31.3, -28.4, -26.3], "r²SCAN-D4": [-37.6, -32.8, -29.6, -27.3], "CCSD(T)": [-37.8, -32.9, -29.7, -27.4], "range": [2.3, 1.9, 1.5, 1.3]}, "ωB97M-V_log10_chance_per_collision": [-28.5, -23.6, -20.4, -18.1], "ωB97M-V_limited_at_300_°C_by": "a saddle", "ωB97M-V_tunnelling_factor_at_the_highest_saddle": [1.1, 1.0, 1.0, 1.0]}, "doubts": ["Some of these results are doubtful; see the notes after them."], "notes_on_the_results": {"doubts": ["In ωB97X-D3(BJ) MoO2(SiCl3)I has a singlet form at least 43 kJ/mol lower, in which a new Si–O bond has formed, so it may not last."]}, "run_times": ["search over shapes, conformers and spins, with the learned potential OrbMol-v2, 4 runs (2 to 8 atoms): 7 to 33 s each on 4 vCPUs (AMD EPYC, Intel Xeon).", "ωB97X-D3(BJ) relaxations and vibrations, and single points in four functionals, in PySCF, 2 runs (5 atoms): 83 to 438 s each on 8 vCPUs (AMD EPYC, Intel Xeon).", "ωB97X-D3(BJ) relaxations and vibrations, and single points in four functionals, in PySCF (8 atoms): 874 s on 16 vCPUs (AMD EPYC).", "ωB97X-D3(BJ) relaxations and vibrations, and single points in four functionals, in PySCF (2 atoms): 11 s on 4 vCPUs (AMD EPYC).", "search for a reaction's path, with the learned potential OrbMol-v2, 2 runs (10 atoms): 225 to 414 s each on 16 vCPUs (AMD EPYC).", "ωB97X-D3(BJ) saddle search and vibrations, and single points in four functionals, in PySCF (10 atoms): 4,345 s on 16 vCPUs (AMD EPYC).", "CCSD(T) in a triple-zeta basis, and MP2 in that and a quadruple-zeta one, in PySCF (10 atoms): 6,495 s on 32 vCPUs (Intel Xeon).", "CCSD(T) in a triple-zeta basis, and MP2 in that and a quadruple-zeta one, in PySCF (5 atoms): 1,362 s on 8 vCPUs (AMD EPYC).", "CCSD(T) in a triple-zeta basis, and MP2 in that and a quadruple-zeta one, in PySCF, 2 runs (2 to 5 atoms): 5 to 143 s each on 4 vCPUs (AMD EPYC).", "CCSD(T) in a triple-zeta basis, and MP2 in that and a quadruple-zeta one, in PySCF (8 atoms): 3,477 s on 16 vCPUs (AMD EPYC)."]}